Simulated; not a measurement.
{"formula": "LaY2TaO7", "space_group": "Cmcm", "property": "infrared spectrum", "method": {"name": "r²SCAN, from the harmonic vibrations at Γ and the Born charges", "program": "dft", "known_error": "In our tests of r²SCAN on 200 measured infrared and Raman lines of 41 crystals, half of the frequencies were within 1.6% and nine in ten within 7%, soft ones worst, but no intensity was compared with a measurement."}, "notes": ["By symmetry, the optical modes are 8Ag + 8B1g + 4B2g + 7B3g, seen in Raman spectra alone; 10B1u + 11B2u + 9B3u, seen in infrared spectra alone; and 6Au, seen in neither.", "Only a few kinds of bond are examined in naming a mode's motion, so it may also stretch others.", "The lines are at their harmonic, transverse frequencies. Stability away from Γ wasn't calculated. Intensities are areas, averaged over directions and for a mole of the formula as it's written. A relative one has the largest as 100, and is null where symmetry forbids the line. Brackets give the direction of the field that is absorbed. Only the main shares of the kinetic energy are given.", "The values leave out spin–orbit coupling.", "The remaining notes are on the crystal's structure and ground state.", "In a wide-gap oxide of Ti, V, Nb, Ta, Mo or W, the gap in r²SCAN is typically 0 to 15% below the measured edge of absorption, by our tests."], "caution": "Some of these results are doubtful; see the notes after them.", "structure": {"cell": {"a": 7.535, "b": 10.581, "c": 7.6}, "sites": [["La", "4a", 0, 0, 0], ["Y", "8g", 0.2333, 0.266, 0.25], ["Ta", "4b", 0, 0.5, 0], ["O", "4c", 0, 0.1451, 0.25], ["O", "4c", 0, 0.4384, 0.25], ["O", "4c", 0, 0.8614, 0.25], ["O", "16h", 0.1919, 0.3741, 0.5317]], "relaxed_in": "r²SCAN", "starting_structure": "a guess, made by putting other elements into another crystal's structure, and relaxing or resizing it with learned potentials"}, "values": {"infrared_active_lines": 30, "strongest_line_cm-1": 339, "its_intensity_km_per_mol": 2056, "total_intensity_km_per_mol": 12507, "highest_polar_longitudinal_frequency_cm-1": 708, "lines": [{"frequency_cm-1": 70, "symmetry": "Au", "relative_intensity": null, "raman_active": false, "kinetic_energy": "La 84%"}, {"frequency_cm-1": 81, "symmetry": "B1u (∥ c)", "relative_intensity": 4, "raman_active": false, "kinetic_energy": "Ta 63%, La 29%"}, {"frequency_cm-1": 83, "symmetry": "B3u (∥ a)", "relative_intensity": 1, "raman_active": false, "kinetic_energy": "La 56%, Y 33%"}, {"frequency_cm-1": 95, "symmetry": "B2u (∥ b)", "relative_intensity": 0, "raman_active": false, "kinetic_energy": "La 48%, Ta 31%, Y 15%"}, {"frequency_cm-1": 106, "symmetry": "Au", "relative_intensity": null, "raman_active": false, "kinetic_energy": "Y 69%, O 16%"}, {"frequency_cm-1": 111, "symmetry": "B1u (∥ c)", "relative_intensity": 1, "raman_active": false, "kinetic_energy": "La 69%, Ta 17%"}, {"frequency_cm-1": 119, "symmetry": "B1g", "relative_intensity": null, "raman_active": true, "kinetic_energy": "Y 93%"}, {"frequency_cm-1": 130, "symmetry": "B3u (∥ a)", "relative_intensity": 38, "raman_active": false, "kinetic_energy": "Y 50%, O 26%, La 16%"}, {"frequency_cm-1": 140, "symmetry": "B1u (∥ c)", "relative_intensity": 0, "raman_active": false, "kinetic_energy": "Ta 40%, La 38%"}, {"frequency_cm-1": 145, "symmetry": "B1u (∥ c)", "relative_intensity": 0, "raman_active": false, "kinetic_energy": "Y 37%, La 29%, Ta 27%"}, {"frequency_cm-1": 152, "symmetry": "Au", "relative_intensity": null, "raman_active": false, "kinetic_energy": "Ta 51%, O 23%, Y 18%"}, {"frequency_cm-1": 159, "symmetry": "Ag", "relative_intensity": null, "raman_active": true, "kinetic_energy": "Y 98%"}, {"frequency_cm-1": 169, "symmetry": "B1g", "relative_intensity": null, "raman_active": true, "kinetic_energy": "Y 87%"}, {"frequency_cm-1": 177, "symmetry": "B3u (∥ a)", "relative_intensity": 17, "raman_active": false, "kinetic_energy": "Y 51%, Ta 29%, O 19%"}, {"frequency_cm-1": 179, "symmetry": "B2g", "relative_intensity": null, "raman_active": true, "kinetic_energy": "Y 80%, O 20%"}, {"frequency_cm-1": 180, "symmetry": "B2u (∥ b)", "relative_intensity": 40, "raman_active": false, "kinetic_energy": "Y 35%, O 33%, La 17%"}, {"frequency_cm-1": 200, "symmetry": "B2u (∥ b)", "relative_intensity": 4, "raman_active": false, "kinetic_energy": "Ta 57%, O 22%"}, {"frequency_cm-1": 208, "symmetry": "B1g", "relative_intensity": null, "raman_active": true, "kinetic_energy": "O 96%"}, {"frequency_cm-1": 210, "symmetry": "B3g", "relative_intensity": null, "raman_active": true, "kinetic_energy": "Y 93%"}, {"frequency_cm-1": 211, "symmetry": "B2u (∥ b)", "relative_intensity": 4, "raman_active": false, "kinetic_energy": "La 64%, Y 19%"}, {"frequency_cm-1": 220, "symmetry": "B2g", "relative_intensity": null, "raman_active": true, "kinetic_energy": "O 83%, Y 17%"}, {"frequency_cm-1": 221, "symmetry": "B1u (∥ c)", "relative_intensity": 81, "raman_active": false, "kinetic_energy": "O 78%"}, {"frequency_cm-1": 229, "symmetry": "B1g", "relative_intensity": null, "raman_active": true, "kinetic_energy": "O 93%"}, {"frequency_cm-1": 234, "symmetry": "B2u (∥ b)", "relative_intensity": 11, "raman_active": false, "kinetic_energy": "O 50%, Ta 21%, La 19%"}, {"frequency_cm-1": 236, "symmetry": "Ag", "relative_intensity": null, "raman_active": true, "kinetic_energy": "Y 59%, O 41%"}, {"frequency_cm-1": 248, "symmetry": "Au", "relative_intensity": null, "raman_active": false, "kinetic_energy": "O 79%"}, {"frequency_cm-1": 250, "symmetry": "B3u (∥ a)", "relative_intensity": 5, "raman_active": false, "kinetic_energy": "O 94%"}, {"frequency_cm-1": 255, "symmetry": "B1u (∥ c)", "relative_intensity": 55, "raman_active": false, "kinetic_energy": "O 88%"}, {"frequency_cm-1": 268, "symmetry": "Ag", "relative_intensity": null, "raman_active": true, "kinetic_energy": "O 80%, Y 20%"}, {"frequency_cm-1": 280, "symmetry": "B2u (∥ b)", "relative_intensity": 0, "raman_active": false, "kinetic_energy": "O 60%, Y 25%"}, {"frequency_cm-1": 307, "symmetry": "B1u (∥ c)", "relative_intensity": 14, "raman_active": false, "kinetic_energy": "O 95%"}, {"frequency_cm-1": 309, "symmetry": "B3u (∥ a)", "relative_intensity": 0, "raman_active": false, "kinetic_energy": "O 97%"}, {"frequency_cm-1": 313, "symmetry": "Au", "relative_intensity": null, "raman_active": false, "kinetic_energy": "O 83%"}, {"frequency_cm-1": 315, "symmetry": "B2u (∥ b)", "relative_intensity": 94, "raman_active": false, "kinetic_energy": "O 58%, Y 35%"}, {"frequency_cm-1": 324, "symmetry": "B3g", "relative_intensity": null, "raman_active": true, "kinetic_energy": "O 97%"}, {"frequency_cm-1": 339, "symmetry": "B3u (∥ a)", "relative_intensity": 100, "raman_active": false, "kinetic_energy": "O 53%, Y 24%, Ta 21%"}, {"frequency_cm-1": 343, "symmetry": "B1u (∥ c)", "relative_intensity": 1, "raman_active": false, "kinetic_energy": "O 96%"}, {"frequency_cm-1": 344, "symmetry": "Ag", "relative_intensity": null, "raman_active": true, "kinetic_energy": "O 79%, Y 21%"}, {"frequency_cm-1": 356, "symmetry": "B3g", "relative_intensity": null, "raman_active": true, "kinetic_energy": "O 100%"}, {"frequency_cm-1": 362, "symmetry": "B2g", "relative_intensity": null, "raman_active": true, "kinetic_energy": "O 97%"}, {"frequency_cm-1": 363, "symmetry": "B2u (∥ b)", "relative_intensity": 17, "raman_active": false, "kinetic_energy": "O 66%, Ta 26%"}, {"frequency_cm-1": 385, "symmetry": "B3g", "relative_intensity": null, "raman_active": true, "kinetic_energy": "O 99%"}, {"frequency_cm-1": 389, "symmetry": "B2u (∥ b)", "relative_intensity": 2, "raman_active": false, "kinetic_energy": "O 92%"}, {"frequency_cm-1": 391, "symmetry": "Ag", "relative_intensity": null, "raman_active": true, "kinetic_energy": "O 98%"}, {"frequency_cm-1": 404, "symmetry": "B1g", "relative_intensity": null, "raman_active": true, "kinetic_energy": "O 94%"}, {"frequency_cm-1": 427, "symmetry": "Ag", "relative_intensity": null, "raman_active": true, "kinetic_energy": "O 100%"}, {"frequency_cm-1": 448, "symmetry": "B3u (∥ a)", "relative_intensity": 7, "raman_active": false, "kinetic_energy": "O 93%"}, {"frequency_cm-1": 449, "symmetry": "B2u (∥ b)", "relative_intensity": 2, "raman_active": false, "kinetic_energy": "O 90%"}, {"frequency_cm-1": 462, "symmetry": "B1g", "relative_intensity": null, "raman_active": true, "kinetic_energy": "O 99%"}, {"frequency_cm-1": 468, "symmetry": "B1u (∥ c)", "relative_intensity": 23, "raman_active": false, "kinetic_energy": "O 95%", "motion": "stretches Ta–O"}, {"frequency_cm-1": 483, "symmetry": "B3g", "relative_intensity": null, "raman_active": true, "kinetic_energy": "O 97%"}, {"frequency_cm-1": 487, "symmetry": "B3u (∥ a)", "relative_intensity": 32, "raman_active": false, "kinetic_energy": "O 99%"}, {"frequency_cm-1": 506, "symmetry": "B1g", "relative_intensity": null, "raman_active": true, "kinetic_energy": "O 99%"}, {"frequency_cm-1": 519, "symmetry": "Au", "relative_intensity": null, "raman_active": false, "kinetic_energy": "O 98%", "motion": "stretches Ta–O"}, {"frequency_cm-1": 522, "symmetry": "Ag", "relative_intensity": null, "raman_active": true, "kinetic_energy": "O 99%"}, {"frequency_cm-1": 563, "symmetry": "B2u (∥ b)", "relative_intensity": 26, "raman_active": false, "kinetic_energy": "O 95%"}, {"frequency_cm-1": 597, "symmetry": "B3u (∥ a)", "relative_intensity": 9, "raman_active": false, "kinetic_energy": "O 99%"}, {"frequency_cm-1": 609, "symmetry": "B2g", "relative_intensity": null, "raman_active": true, "kinetic_energy": "O 100%", "motion": "stretches Ta–O"}, {"frequency_cm-1": 627, "symmetry": "B1u (∥ c)", "relative_intensity": 20, "raman_active": false, "kinetic_energy": "O 99%", "motion": "stretches Ta–O"}, {"frequency_cm-1": 645, "symmetry": "B3g", "relative_intensity": null, "raman_active": true, "kinetic_energy": "O 100%", "motion": "stretches Ta–O"}, {"frequency_cm-1": 680, "symmetry": "B1g", "relative_intensity": null, "raman_active": true, "kinetic_energy": "O 100%", "motion": "stretches Ta–O"}, {"frequency_cm-1": 760, "symmetry": "Ag", "relative_intensity": null, "raman_active": true, "kinetic_energy": "O 100%", "motion": "stretches Ta–O"}, {"frequency_cm-1": 854, "symmetry": "B3g", "relative_intensity": null, "raman_active": true, "kinetic_energy": "O 100%", "motion": "stretches Ta–O"}]}, "ground_state": {"method": "r²SCAN", "program": "dft", "energy_above_hull_meV_per_atom": 0, "magnetic_order": "none"}, "notes_on_the_results": {"notes": ["The second strongest line, at 315 cm⁻¹, is 94% as strong as the strongest, so a small error could make them change places.", "The Born charges, as means over directions and each element's atoms, are 4.08 for La, 3.98 for Y, 6.81 for Ta and −2.69 for O. A line's dipole needn't follow from the mean Born charges, since their principal values run from −4.76 to −1.58 for O."]}, "run_times": {"this_property": ["r²SCAN DFPT Γ-point phonons, permittivity and Born charges with their ground state (22 atoms, 36 k-points, further k-points of its own for the field's response): 48 s on 16 vCPUs (AMD EPYC)."]}}